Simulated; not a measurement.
{"material": "P-6m2 InSe(0001) on P4mm BaTiO₃(100)", "family": "junctions of semiconductors and insulators", "design": {"substrate": "BaTiO3", "film": "InSe P-6m2", "fit": 1}, "method": "One abrupt interface between two stoichiometric slabs in vacuum, at 0 K, with the film strained to the substrate. Indices are on the axes of each space group's standard setting. Each crystal was relaxed beforehand in r²SCAN+rVV10 in VASP. The learned potential PET-MAD ranked its faces and endings, and with D3 chose the arrangement, and but for magnetic metals and some other magnets set the film's thinning and inner displacements and each slab's far face, which DFT holds as they are. r²SCAN+rVV10 in our DFT code (PAW, 480 eV, dipole correction) relaxed up to 6 Å on each side of the interface, and the same atoms of each slab alone, for up to three pairs of endings. The values are those of the pair with the highest work of separation less the cost of its two cuts, which is the potential's less what the bare slabs gain in DFT. Band edges are those of the unstrained bulk crystals in HSE06, plus any spin–orbit shift from r²SCAN in VASP, lined up by the atoms' potentials in each slab's middle, and followed to the interface along any field there.", "check_against_measurements": {"summary": "The valence offsets were compared with published measurements on 103 pairs, whatever face was measured, and the conduction offsets on 40, many of them derived from measured gaps. They were 0.91 and 0.93 eV off (root mean square). Half of the valence offsets were within 0.38 eV, but 19 missed by over 1 eV, and the worst by 3.9 eV. Sorted afterwards, those with a face that is said to be made neutral by a partly filled plane, or with a warning of a field, did no better than predicting no change, and those with a gap of over 6 eV were about 1.2 eV off. The work and the dipole are unchecked. About a fifth of the library was added after this comparison: most of its magnets, ordered alloys and semimetals, every crystal of over 24 atoms, and those with Pr, Nd or a noble gas.", "properties": {"valence offset": {"bar": "missed, with a mean error in a change of 0.92 eV, against a bar of 0.35 and 1.76 for predicting no change", "least_change_taken_as_resolved": "0.95 eV"}, "conduction offset": {"bar": "missed, with a mean error in a change of 0.70 eV, against a bar of 0.35 and 1.42 for predicting no change", "least_change_taken_as_resolved": "0.95 eV"}}}, "warnings": ["Nothing tests how far the two crystals would react in time, or whether this interface could be grown. Other faces, endings or oxygen contents can give very different values."], "substrate": {"formula": "BaTiO3", "space_group": "P4mm", "lattice_lengths_A": [3.976, 3.976, 4.038], "face": "(100)", "cells_in_the_ending": 1, "outer_planes_before_relaxing": "TiO₂, BaO at 2.0 Å", "on_the_relaxed_bare_face": "each element's outermost atom lies at a depth of 0.0 Å for O, 0.1 Å for Ti and 1.9 Å for Ba", "hse06_gap_eV": 3.28, "r2scan_rvv10_gap_without_spin_orbit_coupling_eV": 2.21, "spin_orbit_coupling_included": true, "bare_ionisation_energy_eV": 7.45, "bare_electron_affinity_eV": 4.17}, "film": {"formula": "InSe", "space_group": "P-6m2", "lattice_lengths_A": [4.026, 4.026, 16.891], "face": "(0001)", "cells_in_the_ending": 1, "outer_planes_before_relaxing": "Se, In at 1.3 Å", "on_the_relaxed_bare_face": "each element's outermost atom lies at a depth of 0.0 Å for Se and 1.3 Å for In", "note": "The lattice lengths are the unstrained crystal's, and the bare levels the strained film's.", "hse06_gap_eV": 1.1, "r2scan_rvv10_gap_without_spin_orbit_coupling_eV": 0.79, "spin_orbit_coupling_included": true, "bare_ionisation_energy_eV": 5.62, "bare_electron_affinity_eV": 4.52}, "fit": "6 cells of InSe(0001) on 5 of BaTiO₃(100), with [1-210] along [010], in 80.3 Å² and 221 atoms; the film is strained by −1.2% and −3.5% in the plane and +1.8% along its normal", "values": {"valence_offset_eV": 1.59, "conduction_offset_eV": -0.59, "work_of_separation_J_per_m2": 0.34, "shortest_distance_across_A": 3.07, "interface_dipole_eV": -0.24, "alignment": "straddling (type I), with the lower conduction edge in InSe and the higher valence edge in InSe"}, "standard_errors": {"work_of_separation_J_per_m2": 0.01, "valence_offset_eV": 1.27, "conduction_offset_eV": 1.27, "interface_dipole_eV": 0.54, "shortest_distance_across_A": 0.11}, "definitions": {"valence_offset_eV": "The film's valence edge less the substrate's.", "conduction_offset_eV": "The film's conduction edge less the substrate's.", "work_of_separation_J_per_m2": "The energy to part the interface into two relaxed slabs, with the film still strained.", "shortest_distance_across_A": "The shortest distance between an atom of the substrate and one of the film.", "interface_dipole_eV": "How far joining raises the film's levels against the substrate's, from where a common vacuum level puts them.", "standard_errors": "Rough allowances for tied endings, a field in a slab, charge in r²SCAN's bands or a semimetal's gap on the k-mesh. They aren't statistical, and leave out the method's own error."}, "search": ["the learned potential PET-MAD, with D3's dispersion, relaxed 32 placings of 2 pairs of endings, and has a work of separation of 0.39 J/m² for this one", "BaTiO₃ ends, before relaxing and in one cell of its face, in TiO₂, BaO at 2.0 Å", "InSe ends, before relaxing and in one cell of its face, in Se, In at 1.3 Å"], "other_endings": ["in the same DFT with BaTiO₃ ending in BaO, TiO₂ at 2.0 Å, which ranks 0.01 J/m² behind: valence offset −0.94 eV, conduction offset −3.13 eV, dipole +0.84 eV and work of separation 0.32 J/m², with a bare ionisation energy of 3.83 eV for BaTiO₃ and Se–O nearest across (its joined cell's furthest atom, of Ba, moved 0.12 Å; less sure, for a field in a slab and charge in r²SCAN's own bands)", "another pair of endings ties with the first, in this ranking or in the potential's alone, so its values could have come first"], "bonding": "shortest distance across 3.07 Å (Se–Ti, the film's atom first); contacts within 1.17 times their covalent radii and 0.7 Å of both atoms' shortest: Se–Ti 2.5 per nm² at 3.07–3.12 Å", "structure": {"cell_A": [[3.976, 0.0, 0.0], [0.0, 20.19, 0.0], [0.0, 0.0, 67.2]], "symbols": "Ba O Ti O O Ba O Ti O O Ba O Ti O O Ba O Ti O O Ba O Ti O O Ba O Ti O O Ba O Ti O O Ba O Ti O O Ba O Ti O O Ba O Ti O O Ba O Ti O O Ba O Ti O O Ba O Ti O O Ba O Ti O O Ba O Ti O O Ba O Ti O O Ba O Ti O O Ba O Ti O O Ba O Ti O O Ba O Ti O O Ba O Ti O O Ba O Ti O O Ba O Ti O O Ba O Ti O O Ba O Ti O O Se In In Se Se In In Se Se In In Se Se In In Se Se In In Se Se In In Se Se In In Se Se In In Se Se In In Se Se In In Se Se In In Se Se In In Se Se In In Se Se In In Se Se In In Se Se In In Se Se In In Se Se In In Se Se In In Se Se In In Se Se In In Se Se In In Se Se In In Se Se In In Se", "substrate_atoms": 125, "positions_from_the_learned_potential_A": [[0.01, 0.02, 7.63], [1.98, 1.97, 7.58], [2.0, 2.07, 9.48], [1.99, 3.97, 9.49], [3.97, 1.98, 9.5], [0.0, 0.01, 11.54], [1.99, 1.97, 11.52], [1.99, 2.09, 13.5], [1.99, 3.95, 13.5], [0.0, 1.97, 13.5], [0.0, 0.01, 15.48], [1.99, 1.97, 15.48], [1.99, 2.09, 17.47], [1.99, 3.95, 17.47], [0.0, 1.97, 17.47], [0.0, 0.01, 19.46], [1.99, 1.97, 19.46], [2.05, 2.09, 21.42], [1.99, 3.93, 21.44], [3.94, 1.96, 21.44], [3.97, 20.18, 23.53], [1.99, 1.94, 23.43], [1.91, 2.11, 25.3], [2.03, 3.9, 25.32], [0.09, 1.96, 25.43], [0.01, 4.06, 7.63], [1.98, 6.01, 7.58], [2.0, 6.11, 9.48], [1.99, 8.01, 9.49], [3.97, 6.02, 9.5], [0.0, 4.05, 11.54], [1.99, 6.01, 11.52], [1.99, 6.13, 13.5], [1.99, 7.99, 13.5], [0.0, 6.01, 13.5], [0.0, 4.05, 15.48], [1.99, 6.01, 15.48], [1.99, 6.13, 17.47], [1.99, 7.99, 17.47], [0.0, 6.01, 17.47], [0.0, 4.05, 19.46], [1.99, 6.01, 19.46], [1.91, 6.15, 21.43], [2.01, 7.99, 21.44], [0.05, 6.01, 21.44], [3.97, 4.05, 23.48], [2.01, 6.02, 23.41], [1.92, 6.12, 25.3], [2.03, 7.91, 25.44], [0.09, 5.94, 25.4], [0.01, 8.1, 7.63], [1.98, 10.04, 7.58], [2.0, 10.15, 9.48], [1.99, 12.04, 9.49], [3.97, 10.06, 9.5], [0.0, 8.09, 11.54], [1.99, 10.05, 11.52], [1.99, 10.16, 13.5], [1.99, 12.03, 13.5], [0.0, 10.05, 13.5], [0.0, 8.09, 15.48], [1.99, 10.05, 15.48], [1.99, 10.16, 17.47], [1.99, 12.03, 17.47], [0.0, 10.05, 17.47], [0.0, 8.09, 19.46], [1.99, 10.05, 19.46], [1.91, 10.17, 21.44], [2.0, 12.0, 21.44], [0.05, 10.03, 21.46], [3.96, 8.11, 23.54], [2.01, 10.05, 23.47], [1.9, 10.22, 25.38], [2.02, 12.02, 25.41], [0.1, 10.04, 25.48], [0.01, 12.13, 7.63], [1.98, 14.08, 7.58], [2.0, 14.19, 9.48], [1.99, 16.08, 9.49], [3.97, 14.09, 9.5], [0.0, 12.13, 11.54], [1.99, 14.09, 11.52], [1.99, 14.2, 13.5], [1.99, 16.07, 13.5], [0.0, 14.09, 13.5], [0.0, 12.13, 15.48], [1.99, 14.09, 15.48], [1.99, 14.2, 17.47], [1.99, 16.07, 17.47], [0.0, 14.09, 17.47], [0.0, 12.13, 19.46], [1.99, 14.09, 19.46], [1.91, 14.22, 21.43], [1.98, 16.06, 21.44], [0.04, 14.08, 21.43], [3.95, 12.12, 23.48], [2.01, 14.07, 23.39], [1.9, 14.19, 25.27], [2.02, 15.98, 25.4], [0.08, 14.04, 25.32], [0.01, 16.17, 7.63], [1.98, 18.12, 7.58], [2.0, 18.23, 9.48], [1.99, 20.12, 9.49], [3.97, 18.13, 9.5], [0.0, 16.17, 11.54], [1.99, 18.12, 11.52], [1.99, 18.24, 13.5], [1.99, 20.1, 13.5], [0.0, 18.13, 13.5], [0.0, 16.16, 15.48], [1.99, 18.13, 15.48], [1.99, 18.24, 17.47], [1.99, 20.1, 17.47], [0.0, 18.13, 17.47], [0.0, 16.16, 19.46], [1.99, 18.13, 19.46], [2.04, 18.25, 21.44], [1.98, 20.09, 21.44], [3.94, 18.12, 21.45], [3.95, 16.17, 23.51], [1.99, 18.12, 23.45], [1.9, 18.24, 25.37], [2.03, 20.04, 25.46], [0.09, 18.08, 25.47], [0.08, 9.49, 59.62], [0.08, 11.75, 58.3], [0.07, 11.75, 55.51], [0.07, 9.48, 54.19], [2.05, 10.6, 51.02], [0.06, 9.5, 49.7], [0.06, 9.5, 46.92], [2.05, 10.6, 45.6], [0.07, 9.49, 42.43], [0.07, 11.75, 41.11], [0.07, 11.75, 38.32], [0.07, 9.48, 37.0], [2.05, 10.6, 33.83], [0.06, 9.5, 32.51], [0.07, 9.46, 29.72], [2.06, 10.58, 28.43], [2.06, 12.85, 59.62], [2.06, 15.12, 58.3], [2.05, 15.11, 55.51], [2.05, 12.85, 54.19], [0.06, 13.97, 51.02], [2.05, 12.87, 49.7], [2.05, 12.86, 46.92], [0.07, 13.96, 45.6], [2.05, 12.85, 42.43], [2.05, 15.12, 41.11], [2.05, 15.11, 38.32], [2.05, 12.85, 37.0], [0.06, 13.97, 33.83], [2.05, 12.86, 32.52], [2.05, 12.86, 29.73], [0.07, 13.97, 28.42], [0.08, 16.22, 59.62], [0.08, 18.48, 58.3], [0.07, 18.48, 55.51], [0.07, 16.21, 54.19], [2.05, 17.33, 51.02], [0.06, 16.23, 49.7], [0.06, 16.23, 46.92], [2.05, 17.33, 45.6], [0.07, 16.22, 42.43], [0.07, 18.48, 41.11], [0.07, 18.48, 38.32], [0.07, 16.21, 37.0], [2.05, 17.33, 33.83], [0.06, 16.24, 32.5], [0.07, 16.27, 29.68], [2.06, 17.4, 28.39], [2.06, 19.58, 59.62], [2.06, 1.66, 58.3], [2.05, 1.65, 55.51], [2.05, 19.58, 54.19], [0.06, 0.51, 51.02], [2.05, 19.6, 49.7], [2.05, 19.59, 46.92], [0.07, 0.5, 45.6], [2.05, 19.58, 42.43], [2.05, 1.66, 41.11], [2.05, 1.65, 38.32], [2.05, 19.58, 37.0], [0.06, 0.51, 33.83], [2.05, 19.6, 32.51], [2.05, 19.65, 29.74], [0.07, 0.52, 28.41], [0.08, 2.76, 59.62], [0.08, 5.02, 58.3], [0.07, 5.02, 55.51], [0.07, 2.75, 54.19], [2.05, 3.87, 51.02], [0.06, 2.77, 49.7], [0.06, 2.77, 46.92], [2.05, 3.87, 45.6], [0.07, 2.76, 42.43], [0.07, 5.02, 41.11], [0.07, 5.02, 38.32], [0.07, 2.75, 37.0], [2.05, 3.87, 33.83], [0.06, 2.77, 32.52], [0.07, 2.77, 29.74], [2.06, 3.87, 28.45], [2.06, 6.12, 59.62], [2.06, 8.39, 58.3], [2.05, 8.38, 55.51], [2.05, 6.12, 54.19], [0.06, 7.24, 51.02], [2.05, 6.14, 49.7], [2.05, 6.13, 46.92], [0.07, 7.23, 45.6], [2.05, 6.12, 42.43], [2.05, 8.39, 41.11], [2.05, 8.38, 38.32], [2.05, 6.12, 37.0], [0.06, 7.24, 33.83], [2.05, 6.14, 32.52], [2.05, 6.15, 29.74], [0.06, 7.22, 28.4]], "relaxed_positions_A": [[0.01, 0.02, 7.63], [1.98, 1.97, 7.58], [2.0, 2.07, 9.48], [1.99, 3.97, 9.49], [3.97, 1.98, 9.5], [0.0, 0.01, 11.54], [1.99, 1.97, 11.52], [1.99, 2.09, 13.5], [1.99, 3.95, 13.5], [0.0, 1.97, 13.5], [0.0, 0.01, 15.48], [1.99, 1.97, 15.48], [1.99, 2.09, 17.47], [1.99, 3.95, 17.47], [0.0, 1.97, 17.47], [0.0, 0.01, 19.46], [1.99, 1.97, 19.46], [2.05, 2.09, 21.42], [1.99, 3.93, 21.44], [3.94, 1.96, 21.44], [3.97, 20.18, 23.53], [1.99, 1.94, 23.43], [1.91, 2.11, 25.3], [2.03, 3.9, 25.33], [0.08, 1.95, 25.43], [0.01, 4.06, 7.63], [1.98, 6.01, 7.58], [2.0, 6.11, 9.48], [1.99, 8.01, 9.49], [3.97, 6.02, 9.5], [0.0, 4.05, 11.54], [1.99, 6.01, 11.52], [1.99, 6.13, 13.5], [1.99, 7.99, 13.5], [0.0, 6.01, 13.5], [0.0, 4.05, 15.48], [1.99, 6.01, 15.48], [1.99, 6.13, 17.47], [1.99, 7.99, 17.47], [0.0, 6.01, 17.47], [0.0, 4.05, 19.46], [1.99, 6.01, 19.46], [1.92, 6.15, 21.43], [2.0, 7.99, 21.44], [0.04, 6.02, 21.44], [3.97, 4.04, 23.48], [2.01, 6.02, 23.42], [1.92, 6.12, 25.3], [2.03, 7.91, 25.44], [0.09, 5.94, 25.41], [0.01, 8.1, 7.63], [1.98, 10.04, 7.58], [2.0, 10.15, 9.48], [1.99, 12.04, 9.49], [3.97, 10.06, 9.5], [0.0, 8.09, 11.54], [1.99, 10.05, 11.52], [1.99, 10.16, 13.5], [1.99, 12.03, 13.5], [0.0, 10.05, 13.5], [0.0, 8.09, 15.48], [1.99, 10.05, 15.48], [1.99, 10.16, 17.47], [1.99, 12.03, 17.47], [0.0, 10.05, 17.47], [0.0, 8.09, 19.46], [1.99, 10.05, 19.46], [1.92, 10.17, 21.44], [2.0, 12.0, 21.44], [0.04, 10.04, 21.45], [3.96, 8.1, 23.55], [2.01, 10.05, 23.47], [1.91, 10.21, 25.37], [2.03, 12.01, 25.41], [0.09, 10.03, 25.47], [0.01, 12.13, 7.63], [1.98, 14.08, 7.58], [2.0, 14.19, 9.48], [1.99, 16.08, 9.49], [3.97, 14.09, 9.5], [0.0, 12.13, 11.54], [1.99, 14.09, 11.52], [1.99, 14.2, 13.5], [1.99, 16.07, 13.5], [0.0, 14.09, 13.5], [0.0, 12.13, 15.48], [1.99, 14.09, 15.48], [1.99, 14.2, 17.47], [1.99, 16.07, 17.47], [0.0, 14.09, 17.47], [0.0, 12.13, 19.46], [1.99, 14.09, 19.46], [1.92, 14.22, 21.42], [1.98, 16.06, 21.44], [0.04, 14.09, 21.43], [3.95, 12.11, 23.48], [2.01, 14.07, 23.4], [1.91, 14.19, 25.27], [2.03, 15.98, 25.41], [0.08, 14.04, 25.32], [0.01, 16.17, 7.63], [1.98, 18.12, 7.58], [2.0, 18.23, 9.48], [1.99, 20.12, 9.49], [3.97, 18.13, 9.5], [0.0, 16.17, 11.54], [1.99, 18.12, 11.52], [1.99, 18.24, 13.5], [1.99, 20.1, 13.5], [0.0, 18.13, 13.5], [0.0, 16.16, 15.48], [1.99, 18.13, 15.48], [1.99, 18.24, 17.47], [1.99, 20.1, 17.47], [0.0, 18.13, 17.47], [0.0, 16.16, 19.46], [1.99, 18.13, 19.46], [2.05, 18.25, 21.44], [1.97, 20.09, 21.44], [3.94, 18.12, 21.45], [3.96, 16.17, 23.52], [1.99, 18.12, 23.46], [1.9, 18.24, 25.37], [2.03, 20.04, 25.46], [0.08, 18.08, 25.47], [0.08, 9.49, 59.61], [0.08, 11.76, 58.29], [0.07, 11.75, 55.51], [0.07, 9.49, 54.19], [2.05, 10.61, 51.01], [0.07, 9.51, 49.7], [0.07, 9.5, 46.91], [2.06, 10.6, 45.59], [0.07, 9.49, 42.42], [0.07, 11.76, 41.1], [0.07, 11.75, 38.32], [0.07, 9.49, 37.0], [2.05, 10.61, 33.82], [0.07, 9.51, 32.51], [0.07, 9.46, 29.72], [2.06, 10.57, 28.41], [2.07, 12.86, 59.61], [2.07, 15.12, 58.29], [2.06, 15.12, 55.51], [2.06, 12.85, 54.19], [0.07, 13.97, 51.01], [2.05, 12.87, 49.7], [2.06, 12.87, 46.91], [0.07, 13.97, 45.59], [2.06, 12.86, 42.42], [2.06, 15.12, 41.1], [2.06, 15.12, 38.32], [2.06, 12.85, 37.0], [0.07, 13.97, 33.82], [2.05, 12.87, 32.51], [2.05, 12.86, 29.73], [0.07, 13.97, 28.42], [0.08, 16.22, 59.61], [0.08, 18.49, 58.29], [0.07, 18.48, 55.51], [0.07, 16.22, 54.19], [2.05, 17.34, 51.01], [0.07, 16.24, 49.7], [0.07, 16.23, 46.91], [2.06, 17.33, 45.59], [0.07, 16.22, 42.42], [0.07, 18.49, 41.1], [0.07, 18.48, 38.32], [0.07, 16.22, 37.0], [2.05, 17.34, 33.82], [0.07, 16.25, 32.49], [0.07, 16.27, 29.68], [2.06, 17.39, 28.37], [2.07, 19.59, 59.61], [2.07, 1.66, 58.29], [2.06, 1.66, 55.51], [2.06, 19.58, 54.19], [0.07, 0.51, 51.01], [2.05, 19.6, 49.7], [2.06, 19.6, 46.91], [0.07, 0.51, 45.59], [2.06, 19.59, 42.42], [2.06, 1.66, 41.1], [2.06, 1.66, 38.32], [2.06, 19.58, 37.0], [0.07, 0.51, 33.82], [2.05, 19.61, 32.51], [2.05, 19.65, 29.73], [0.06, 0.52, 28.4], [0.08, 2.76, 59.61], [0.08, 5.03, 58.29], [0.07, 5.02, 55.51], [0.07, 2.76, 54.19], [2.05, 3.88, 51.01], [0.07, 2.78, 49.7], [0.07, 2.77, 46.91], [2.06, 3.87, 45.59], [0.07, 2.76, 42.42], [0.07, 5.03, 41.1], [0.07, 5.02, 38.32], [0.07, 2.76, 37.0], [2.05, 3.88, 33.82], [0.07, 2.78, 32.51], [0.07, 2.76, 29.75], [2.06, 3.87, 28.44], [2.07, 6.13, 59.61], [2.07, 8.39, 58.29], [2.06, 8.39, 55.51], [2.06, 6.12, 54.19], [0.07, 7.24, 51.01], [2.05, 6.14, 49.7], [2.06, 6.14, 46.91], [0.07, 7.24, 45.59], [2.06, 6.13, 42.42], [2.06, 8.39, 41.1], [2.06, 8.39, 38.32], [2.06, 6.12, 37.0], [0.07, 7.24, 33.82], [2.05, 6.14, 32.51], [2.05, 6.15, 29.74], [0.06, 7.22, 28.4]], "largest_force_eV_per_A": 0.07}, "run_times": ["structure search with the learned potential PET-MAD and D3 (221 atoms): 431 s on 16 vCPUs (AMD EPYC).", "r²SCAN+rVV10 potentials and edges of a bulk crystal in our DFT code, 2 runs (5 to 8 atoms): 7 s each on 16 vCPUs (AMD EPYC, Intel Xeon).", "HSE06 band edges of a bulk crystal in our DFT code, 2 runs (5 to 8 atoms): 10 to 14 s each on 16 vCPUs (AMD EPYC, Intel Xeon).", "r²SCAN+rVV10 relaxation of a slab in our DFT code, 5 runs (96 to 221 atoms): 104 to 2,872 s each on 16 vCPUs (AMD EPYC).", "r²SCAN+rVV10 single point of a slab in our DFT code, 2 runs (221 atoms): 702 to 1,322 s each on 60 vCPUs (AMD EPYC, Intel Xeon).", "r²SCAN+rVV10 single point of a slab in our DFT code, 3 runs (96 to 125 atoms): 51 to 162 s each on 16 vCPUs (AMD EPYC)."]}